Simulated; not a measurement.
{"material": "P4/nmm NdOBr(001) on Ia-3 Lu₂O₃(110)", "family": "junctions of semiconductors and insulators", "design": {"substrate": "Lu2O3", "film": "NdOBr", "fit": 1}, "method": "One abrupt interface between two stoichiometric slabs in vacuum, at 0 K, with the film strained to the substrate. Indices are on the axes of each space group's standard setting. Each crystal was relaxed beforehand in r²SCAN+rVV10 in VASP. The learned potential PET-MAD ranked its faces and endings, and with D3 chose the arrangement, and but for magnetic metals and some other magnets set the film's thinning and inner displacements and each slab's far face, which DFT holds as they are. r²SCAN+rVV10 in our DFT code (PAW, 480 eV, dipole correction) relaxed up to 6 Å on each side of the interface, and the same atoms of each slab alone, for up to three pairs of endings. The values are those of the pair with the highest work of separation less the cost of its two cuts, which is the potential's less what the bare slabs gain in DFT. Band edges are those of the unstrained bulk crystals in HSE06, plus any spin–orbit shift from r²SCAN in VASP, lined up by the atoms' potentials in each slab's middle, and followed to the interface along any field there.", "check_against_measurements": {"summary": "The valence offsets were compared with published measurements on 103 pairs, whatever face was measured, and the conduction offsets on 40, many of them derived from measured gaps. They were 0.91 and 0.93 eV off (root mean square). Half of the valence offsets were within 0.38 eV, but 19 missed by over 1 eV, and the worst by 3.9 eV. Sorted afterwards, those with a face that is said to be made neutral by a partly filled plane, or with a warning of a field, did no better than predicting no change, and those with a gap of over 6 eV were about 1.2 eV off. The work and the dipole are unchecked. About a fifth of the library was added after this comparison: most of its magnets, ordered alloys and semimetals, every crystal of over 24 atoms, and those with Pr, Nd or a noble gas.", "properties": {"valence offset": {"bar": "missed, with a mean error in a change of 0.92 eV, against a bar of 0.35 and 1.76 for predicting no change", "least_change_taken_as_resolved": "0.95 eV"}, "conduction offset": {"bar": "missed, with a mean error in a change of 0.70 eV, against a bar of 0.35 and 1.42 for predicting no change", "least_change_taken_as_resolved": "0.95 eV"}}}, "warnings": ["The 4f electrons of Nd and Lu are held in the core, as for a trivalent atom, by pslibrary's PAW files with an added f projector that was set by agreement with VASP.", "Only those faces of Lu₂O₃ that have small cells were tried, so it may have one of lower energy.", "In real NdOBr, 4f levels can lie inside this gap, which may then be narrower by half an eV or more, and neither code has them.", "Nothing tests how far the two crystals would react in time, or whether this interface could be grown. Other faces, endings or oxygen contents can give very different values."], "caution": "Some of these results are doubtful; see the notes after them.", "substrate": {"formula": "Lu2O3", "space_group": "Ia-3", "face": "(110)", "cells_in_the_ending": 1, "outer_planes_before_relaxing": "Lu₃O₃, LuO₃ at 0.4 Å, LuO₃ at 1.8 Å, Lu₃O₂ at 2.2 Å", "on_the_relaxed_bare_face": "each element's outermost atom lies at a depth of 0.0 Å for O and 0.1 Å for Lu", "hse06_gap_eV": 5.72, "r2scan_rvv10_gap_without_spin_orbit_coupling_eV": 4.64, "spin_orbit_coupling_included": true, "bare_ionisation_energy_eV": 6.0, "bare_electron_affinity_eV": 0.29}, "film": {"formula": "NdOBr", "space_group": "P4/nmm", "face": "(001)", "cells_in_the_ending": 1, "outer_planes_before_relaxing": "Br, Nd at 1.5 Å, O₂ at 2.7 Å", "on_the_relaxed_bare_face": "each element's outermost atom lies at a depth of 0.0 Å for Br, 1.6 Å for Nd and 2.8 Å for O", "note": "The lattice lengths are the unstrained crystal's, and the bare levels the strained film's.", "hse06_gap_eV": 5.5, "r2scan_rvv10_gap_without_spin_orbit_coupling_eV": 4.92, "spin_orbit_coupling_included": true, "bare_ionisation_energy_eV": 7.73, "bare_electron_affinity_eV": 2.24}, "fit": "9 cells of NdOBr(001) on 2 of Lu₂O₃(110), with [120] along [1-1-1], in 148.3 Å² and 362 atoms; the film is strained by +3.3% and −2.6% in the plane and +0.0% along its normal", "values": {"valence_offset_eV": -1.75, "conduction_offset_eV": -1.98, "work_of_separation_J_per_m2": 0.33, "shortest_distance_across_A": 3.1, "interface_dipole_eV": -0.03, "alignment": "staggered (type II), with the lower conduction edge in NdOBr and the higher valence edge in Lu₂O₃"}, "standard_errors": {"valence_offset_eV": 0.08, "conduction_offset_eV": 0.08, "interface_dipole_eV": 0.02, "shortest_distance_across_A": 0.02}, "definitions": {"valence_offset_eV": "The film's valence edge less the substrate's.", "conduction_offset_eV": "The film's conduction edge less the substrate's.", "work_of_separation_J_per_m2": "The energy to part the interface into two relaxed slabs, with the film still strained.", "shortest_distance_across_A": "The shortest distance between an atom of the substrate and one of the film.", "interface_dipole_eV": "How far joining raises the film's levels against the substrate's, from where a common vacuum level puts them.", "standard_errors": "Rough allowances for tied endings, a field in a slab, charge in r²SCAN's bands or a semimetal's gap on the k-mesh. They aren't statistical, and leave out the method's own error."}, "search": ["the learned potential PET-MAD, with D3's dispersion, relaxed 32 placings of 2 pairs of endings, and has a work of separation of 0.51 J/m² for this one", "Lu₂O₃ ends, before relaxing and in one cell of its face, in Lu₃O₃, LuO₃ at 0.4 Å, LuO₃ at 1.8 Å, Lu₃O₂ at 2.2 Å", "NdOBr ends, before relaxing and in one cell of its face, in Br, Nd at 1.5 Å, O₂ at 2.7 Å", "the potential has no spin, and was given La in place of Nd"], "other_endings": ["in the same DFT with Lu₂O₃ ending in LuO₃, Lu₃O₂ at 0.4 Å, O at 0.6 Å, Lu₃O₃ at 2.0 Å, which ranks 0.00 J/m² behind: valence offset −1.59 eV, conduction offset −1.81 eV, dipole −0.07 eV and work of separation 0.33 J/m², with a bare ionisation energy of 6.21 eV for Lu₂O₃ and Br–Lu nearest across (its joined cell's furthest atom, of O, moved 0.33 Å)", "another pair of endings ties with the first, in this ranking or in the potential's alone, so its values could have come first"], "bonding": "shortest distance across 3.10 Å (Br–Lu, the film's atom first); contacts within 1.17 times their covalent radii and 0.7 Å of both atoms' shortest: Br–Lu 6.1 per nm² at 3.10–3.51 Å", "structure": {"cell_A": [[8.868, 0.0, 0.0], [2.956, 16.721, 0.0], [0.0, 0.0, 53.76]], "symbols": "O Lu O O Lu Lu O O Lu O Lu O O O Lu Lu O O O Lu O Lu O O Lu Lu O O Lu O Lu O O O Lu Lu O O O Lu O Lu O O Lu Lu O O Lu O Lu O O O Lu Lu O O O Lu O Lu O O Lu Lu O O Lu O Lu O O O Lu Lu O O O Lu O Lu O O Lu Lu O O Lu O Lu O O O Lu Lu O O O Lu O Lu O O Lu Lu O O Lu O Lu O O O Lu Lu O O O Lu O Lu O O Lu Lu O O Lu O Lu O O O Lu Lu O O O Lu O Lu O O Lu Lu O O Lu O Lu O O O Lu Lu O O O Lu O Lu O O Lu Lu O O Lu O Lu O O O Lu Lu O O O Lu O Lu O O Lu Lu O O Lu O Lu O O O Lu Lu O O O Lu Br Nd O O Nd Br Br Nd O O Nd Br Br Nd O O Nd Br Br Nd O O Nd Br Br Nd O O Nd Br Br Nd O O Nd Br Br Nd O O Nd Br Br Nd O O Nd Br Br Nd O O Nd Br Br Nd O O Nd Br Br Nd O O Nd Br Br Nd O O Nd Br Br Nd O O Nd Br Br Nd O O Nd Br Br Nd O O Nd Br Br Nd O O Nd Br Br Nd O O Nd Br Br Nd O O Nd Br Br Nd O O Nd Br Br Nd O O Nd Br Br Nd O O Nd Br Br Nd O O Nd Br Br Nd O O Nd Br Br Nd O O Nd Br Br Nd O O Nd Br Br Nd O O Nd Br Br Nd O O Nd Br", "substrate_atoms": 200, "positions_from_the_learned_potential_A": [[0.83, 4.13, 6.77], [4.18, 0.21, 7.0], [3.72, 2.29, 6.85], [6.44, 5.72, 6.99], [1.49, 2.15, 7.17], [4.46, 6.32, 7.21], [2.37, 6.75, 7.01], [8.2, 1.87, 7.36], [7.67, 4.03, 7.35], [2.19, 0.01, 7.39], [1.67, 5.17, 8.44], [5.08, 7.59, 8.72], [5.08, 0.77, 8.78], [3.91, 5.05, 8.75], [4.25, 2.89, 8.85], [7.21, 7.02, 8.77], [6.37, 3.28, 9.02], [2.0, 3.0, 9.05], [8.43, 5.22, 9.01], [7.23, 1.23, 9.11], [8.15, 8.26, 10.37], [4.23, 6.41, 10.5], [1.97, 6.21, 10.45], [8.43, 2.23, 10.64], [7.4, 4.19, 10.71], [7.38, 16.72, 10.73], [6.36, 6.13, 10.79], [3.94, 2.16, 10.95], [1.69, 1.96, 10.94], [6.63, 0.07, 11.05], [7.59, 7.18, 12.3], [6.36, 3.13, 12.37], [3.93, 5.41, 12.38], [8.42, 5.08, 12.46], [1.67, 5.5, 12.54], [7.59, 1.32, 12.54], [1.98, 3.36, 12.62], [9.7, 7.59, 12.69], [0.83, 0.77, 12.7], [4.24, 3.27, 12.78], [3.79, 8.36, 14.03], [7.19, 4.32, 14.11], [6.62, 6.5, 14.11], [3.66, 1.77, 14.26], [4.43, 6.27, 14.35], [1.48, 2.09, 14.35], [8.16, 2.41, 14.43], [2.25, 6.04, 14.58], [1.67, 8.22, 14.59], [5.08, 4.18, 14.67], [7.59, 0.91, 15.92], [2.12, 3.41, 16.0], [8.04, 4.95, 16.0], [0.97, 0.82, 16.08], [7.19, 7.04, 16.16], [4.24, 2.86, 16.16], [9.32, 7.46, 16.24], [4.94, 7.13, 16.31], [5.46, 1.05, 16.32], [1.28, 5.36, 16.4], [5.21, 4.09, 17.65], [1.28, 2.23, 17.73], [7.9, 2.05, 17.73], [2.51, 6.41, 17.88], [4.43, -0.0, 17.97], [7.39, 4.18, 17.97], [3.4, 1.95, 18.05], [6.88, 6.31, 18.2], [4.63, 6.13, 18.21], [9.57, 4.27, 18.29], [4.66, 3.01, 19.55], [9.3, 7.29, 19.61], [1.0, 1.19, 19.61], [5.49, 0.89, 19.69], [7.6, 1.32, 19.79], [1.7, 5.49, 19.81], [4.94, 7.55, 19.85], [6.79, 3.44, 19.97], [3.81, 4.96, 19.95], [7.18, 7.46, 20.02], [0.93, 4.11, 21.29], [4.26, 0.11, 21.36], [3.68, 2.3, 21.32], [6.62, 5.95, 21.55], [1.51, 2.04, 21.65], [4.41, 6.31, 21.75], [2.25, 6.55, 21.69], [8.19, 1.8, 21.85], [7.63, 4.06, 21.95], [5.1, 16.67, 21.99], [1.75, 4.92, 23.15], [5.2, 7.69, 23.28], [5.16, 0.76, 23.17], [3.93, 4.9, 23.24], [4.28, 2.83, 23.32], [7.21, 6.99, 23.32], [6.44, 3.2, 23.43], [2.1, 2.8, 23.55], [8.59, 5.43, 23.47], [7.12, 1.16, 23.54], [6.74, 12.49, 6.77], [10.09, 8.57, 7.0], [9.63, 10.65, 6.85], [3.48, 14.08, 6.99], [7.4, 10.51, 7.17], [10.37, 14.68, 7.21], [8.29, 15.11, 7.01], [5.25, 10.23, 7.36], [4.71, 12.39, 7.35], [8.1, 8.37, 7.39], [7.58, 13.53, 8.44], [10.99, 15.95, 8.72], [2.12, 9.13, 8.78], [9.82, 13.41, 8.75], [10.17, 11.25, 8.85], [4.25, 15.38, 8.77], [3.41, 11.64, 9.02], [7.91, 11.36, 9.05], [5.47, 13.58, 9.01], [4.27, 9.59, 9.11], [5.19, 16.62, 10.37], [10.14, 14.77, 10.5], [7.88, 14.57, 10.45], [5.48, 10.59, 10.64], [4.45, 12.55, 10.71], [10.34, 8.36, 10.73], [3.4, 14.49, 10.79], [9.85, 10.52, 10.95], [7.6, 10.32, 10.94], [3.67, 8.43, 11.05], [4.63, 15.54, 12.3], [3.4, 11.49, 12.37], [9.84, 13.77, 12.38], [5.46, 13.44, 12.46], [7.59, 13.86, 12.54], [4.63, 9.68, 12.54], [7.9, 11.72, 12.62], [6.74, 15.96, 12.69], [6.74, 9.13, 12.7], [10.15, 11.63, 12.78], [9.7, 16.72, 14.03], [4.24, 12.68, 14.11], [3.66, 14.86, 14.11], [9.57, 10.13, 14.26], [10.35, 14.63, 14.35], [7.39, 10.45, 14.35], [5.21, 10.77, 14.43], [8.16, 14.4, 14.58], [7.59, 16.58, 14.59], [10.99, 12.55, 14.67], [4.63, 9.27, 15.92], [8.04, 11.77, 16.0], [5.08, 13.31, 16.0], [6.88, 9.18, 16.08], [4.24, 15.4, 16.16], [10.15, 11.22, 16.16], [6.36, 15.82, 16.24], [10.85, 15.49, 16.31], [2.51, 9.41, 16.32], [7.19, 13.72, 16.4], [2.25, 12.45, 17.65], [7.19, 10.59, 17.73], [4.94, 10.41, 17.73], [8.42, 14.77, 17.88], [10.35, 8.36, 17.97], [4.43, 12.54, 17.97], [9.32, 10.31, 18.05], [3.93, 14.68, 18.2], [10.54, 14.49, 18.21], [6.62, 12.63, 18.29], [10.54, 11.37, 19.58], [6.34, 15.66, 19.6], [6.89, 9.59, 19.64], [2.51, 9.26, 19.71], [4.62, 9.7, 19.81], [7.58, 13.84, 19.81], [10.84, 15.9, 19.85], [3.79, 11.82, 19.98], [9.68, 13.32, 19.93], [4.21, 15.79, 20.02], [6.72, 12.52, 21.32], [10.16, 8.46, 21.4], [9.53, 10.65, 21.35], [3.61, 14.33, 21.56], [7.34, 10.43, 21.7], [10.26, 14.64, 21.73], [8.1, 14.92, 21.69], [5.14, 10.2, 21.87], [4.55, 12.41, 22.01], [8.04, 8.34, 21.99], [7.52, 13.34, 23.16], [11.0, 15.96, 23.33], [2.13, 9.09, 23.23], [9.69, 13.2, 23.11], [10.05, 11.16, 23.38], [4.17, 15.39, 23.31], [3.31, 11.53, 23.47], [7.83, 11.27, 23.61], [5.45, 13.76, 23.59], [4.1, 9.52, 23.59], [2.64, 10.59, 46.99], [3.63, 7.8, 45.36], [1.82, 8.73, 44.14], [4.45, 9.66, 44.14], [2.64, 10.59, 42.9], [3.63, 7.8, 41.36], [2.64, 10.59, 39.25], [3.63, 7.8, 37.73], [1.82, 8.73, 36.56], [4.45, 9.66, 36.56], [2.64, 10.58, 35.38], [3.63, 7.8, 33.86], [2.64, 10.59, 31.75], [3.62, 7.81, 30.3], [1.82, 8.74, 29.04], [4.45, 9.66, 29.04], [2.65, 10.58, 27.82], [3.59, 7.85, 26.18], [4.28, 14.31, 46.99], [5.27, 11.52, 45.36], [3.47, 12.45, 44.14], [6.09, 13.37, 44.14], [4.28, 14.3, 42.9], [5.27, 11.51, 41.36], [4.28, 14.3, 39.25], [5.27, 11.52, 37.73], [3.46, 12.44, 36.56], [6.09, 13.37, 36.56], [4.28, 14.3, 35.38], [5.27, 11.51, 33.86], [4.28, 14.3, 31.75], [5.28, 11.52, 30.27], [3.48, 12.45, 29.01], [6.1, 13.36, 28.96], [4.3, 14.26, 27.78], [5.3, 11.31, 26.1], [7.9, 12.45, 46.99], [8.88, 9.66, 45.36], [7.08, 10.59, 44.14], [9.71, 11.52, 44.14], [7.9, 12.45, 42.9], [8.88, 9.65, 41.36], [7.9, 12.44, 39.25], [8.88, 9.66, 37.73], [7.07, 10.58, 36.56], [9.7, 11.52, 36.56], [7.9, 12.44, 35.38], [8.88, 9.65, 33.86], [7.9, 12.44, 31.75], [8.88, 9.67, 30.28], [7.09, 10.6, 29.0], [9.71, 11.52, 29.0], [7.91, 12.41, 27.76], [8.95, 9.58, 26.12], [2.97, 1.3, 46.99], [6.91, 15.23, 45.36], [5.11, 16.16, 44.14], [4.78, 0.37, 44.14], [2.97, 1.3, 42.9], [6.91, 15.23, 41.36], [2.97, 1.3, 39.25], [6.91, 15.23, 37.73], [5.1, 16.16, 36.56], [4.78, 0.37, 36.56], [2.97, 1.3, 35.38], [6.91, 15.23, 33.86], [2.97, 1.3, 31.75], [6.91, 15.22, 30.24], [5.1, 16.15, 28.95], [4.77, 0.35, 28.99], [2.96, 1.3, 27.79], [6.98, 15.2, 26.05], [9.54, 16.16, 46.99], [10.52, 13.38, 45.36], [8.72, 14.31, 44.14], [11.35, 15.23, 44.14], [9.54, 16.16, 42.9], [10.53, 13.37, 41.36], [9.54, 16.16, 39.25], [10.52, 13.37, 37.73], [8.72, 14.3, 36.56], [11.35, 15.23, 36.56], [9.54, 16.16, 35.38], [10.53, 13.37, 33.86], [9.54, 16.16, 31.75], [10.53, 13.37, 30.25], [8.72, 14.29, 28.98], [11.36, 15.23, 28.97], [9.54, 16.12, 27.78], [10.58, 13.34, 26.16], [4.61, 5.02, 46.99], [5.6, 2.23, 45.36], [3.79, 3.16, 44.14], [6.42, 4.08, 44.14], [4.61, 5.01, 42.9], [5.6, 2.22, 41.36], [4.61, 5.01, 39.25], [5.6, 2.23, 37.73], [3.79, 3.15, 36.56], [6.42, 4.08, 36.56], [4.61, 5.01, 35.38], [5.6, 2.22, 33.86], [4.61, 5.01, 31.75], [5.6, 2.22, 30.23], [3.78, 3.15, 28.98], [6.41, 4.09, 28.99], [4.58, 5.06, 27.81], [5.57, 2.17, 26.2], [8.23, 3.16, 46.99], [0.34, 0.37, 45.36], [7.41, 1.3, 44.14], [1.17, 2.23, 44.14], [8.22, 3.16, 42.9], [0.34, 0.37, 41.36], [8.23, 3.15, 39.25], [0.34, 0.37, 37.73], [7.4, 1.3, 36.56], [1.16, 2.23, 36.56], [8.22, 3.15, 35.38], [0.34, 0.37, 33.86], [8.23, 3.15, 31.75], [0.34, 0.37, 30.23], [7.41, 1.29, 28.96], [1.16, 2.23, 28.97], [8.21, 3.19, 27.8], [0.37, 0.43, 26.01], [6.26, 8.73, 46.99], [7.24, 5.94, 45.36], [5.44, 6.87, 44.14], [8.07, 7.8, 44.14], [6.25, 8.73, 42.9], [7.24, 5.94, 41.36], [6.25, 8.73, 39.25], [7.24, 5.94, 37.73], [5.43, 6.87, 36.56], [8.06, 7.8, 36.56], [6.25, 8.73, 35.38], [7.24, 5.94, 33.86], [6.25, 8.73, 31.75], [7.23, 5.95, 30.28], [5.42, 6.87, 29.03], [8.06, 7.81, 29.04], [6.25, 8.74, 27.83], [7.14, 6.04, 26.19], [9.87, 6.87, 46.99], [1.99, 4.09, 45.36], [9.05, 5.02, 44.14], [2.81, 5.94, 44.14], [9.87, 6.87, 42.9], [1.99, 4.08, 41.36], [9.87, 6.87, 39.25], [1.98, 4.08, 37.73], [9.04, 5.01, 36.56], [2.81, 5.94, 36.56], [9.87, 6.87, 35.38], [1.99, 4.08, 33.86], [9.87, 6.87, 31.75], [1.98, 4.09, 30.26], [9.03, 5.02, 29.02], [2.8, 5.96, 29.03], [9.85, 6.9, 27.83], [1.93, 4.26, 26.23]], "relaxed_positions_A": [[0.83, 4.13, 6.77], [4.18, 0.21, 7.0], [3.72, 2.29, 6.85], [6.44, 5.72, 6.99], [1.49, 2.15, 7.17], [4.46, 6.32, 7.21], [2.37, 6.75, 7.01], [8.2, 1.87, 7.36], [7.67, 4.03, 7.35], [2.19, 0.01, 7.39], [1.67, 5.17, 8.44], [5.08, 7.59, 8.72], [5.08, 0.77, 8.78], [3.91, 5.05, 8.75], [4.25, 2.89, 8.85], [7.21, 7.02, 8.77], [6.37, 3.28, 9.02], [2.0, 3.0, 9.05], [8.43, 5.22, 9.01], [7.23, 1.23, 9.11], [8.15, 8.26, 10.37], [4.23, 6.41, 10.5], [1.97, 6.21, 10.45], [8.43, 2.23, 10.64], [7.4, 4.19, 10.71], [7.38, 16.72, 10.73], [6.36, 6.13, 10.79], [3.94, 2.16, 10.95], [1.69, 1.96, 10.94], [6.63, 0.07, 11.05], [7.59, 7.18, 12.3], [6.36, 3.13, 12.37], [3.93, 5.41, 12.38], [8.42, 5.08, 12.46], [1.67, 5.5, 12.54], [7.59, 1.32, 12.54], [1.98, 3.36, 12.62], [9.7, 7.59, 12.69], [0.83, 0.77, 12.7], [4.24, 3.27, 12.78], [3.79, 8.36, 14.03], [7.19, 4.32, 14.11], [6.62, 6.5, 14.11], [3.66, 1.77, 14.26], [4.43, 6.27, 14.35], [1.48, 2.09, 14.35], [8.16, 2.41, 14.43], [2.25, 6.04, 14.58], [1.67, 8.22, 14.59], [5.08, 4.18, 14.67], [7.59, 0.91, 15.92], [2.12, 3.41, 16.0], [8.04, 4.95, 16.0], [0.97, 0.82, 16.08], [7.19, 7.04, 16.16], [4.24, 2.86, 16.16], [9.32, 7.46, 16.24], [4.94, 7.13, 16.31], [5.46, 1.05, 16.32], [1.28, 5.36, 16.4], [5.21, 4.09, 17.65], [1.28, 2.23, 17.73], [7.9, 2.05, 17.73], [2.51, 6.41, 17.88], [4.43, 0.0, 17.97], [7.39, 4.18, 17.97], [3.4, 1.95, 18.05], [6.88, 6.31, 18.2], [4.63, 6.13, 18.21], [9.57, 4.27, 18.29], [4.66, 3.01, 19.52], [9.3, 7.3, 19.61], [0.98, 1.19, 19.6], [5.48, 0.9, 19.68], [7.59, 1.32, 19.75], [1.71, 5.5, 19.77], [4.95, 7.55, 19.85], [6.78, 3.43, 19.95], [3.82, 4.96, 19.94], [7.17, 7.46, 19.99], [0.91, 4.11, 21.27], [4.24, 0.11, 21.32], [3.66, 2.28, 21.27], [6.62, 5.96, 21.52], [1.5, 2.05, 21.59], [4.41, 6.3, 21.68], [2.25, 6.56, 21.65], [8.18, 1.83, 21.79], [7.63, 4.05, 21.88], [5.08, 16.68, 21.93], [1.74, 4.93, 23.06], [5.2, 7.68, 23.26], [5.13, 0.78, 23.13], [3.9, 4.9, 23.17], [4.26, 2.84, 23.21], [7.2, 6.98, 23.24], [6.42, 3.19, 23.36], [2.1, 2.82, 23.5], [8.58, 5.42, 23.45], [7.1, 1.16, 23.43], [6.74, 12.49, 6.77], [10.09, 8.57, 7.0], [9.63, 10.65, 6.85], [3.48, 14.08, 6.99], [7.4, 10.51, 7.17], [10.37, 14.68, 7.21], [8.29, 15.11, 7.01], [5.25, 10.23, 7.36], [4.71, 12.39, 7.35], [8.1, 8.37, 7.39], [7.58, 13.53, 8.44], [10.99, 15.95, 8.72], [2.12, 9.13, 8.78], [9.82, 13.41, 8.75], [10.17, 11.25, 8.85], [4.25, 15.38, 8.77], [3.41, 11.64, 9.02], [7.91, 11.36, 9.05], [5.47, 13.58, 9.01], [4.27, 9.59, 9.11], [5.19, 16.62, 10.37], [10.14, 14.77, 10.5], [7.88, 14.57, 10.45], [5.48, 10.59, 10.64], [4.45, 12.55, 10.71], [10.34, 8.36, 10.73], [3.4, 14.49, 10.79], [9.85, 10.52, 10.95], [7.6, 10.32, 10.94], [3.67, 8.43, 11.05], [4.63, 15.54, 12.3], [3.4, 11.49, 12.37], [9.84, 13.77, 12.38], [5.46, 13.44, 12.46], [7.59, 13.86, 12.54], [4.63, 9.68, 12.54], [7.9, 11.72, 12.62], [6.74, 15.96, 12.69], [6.74, 9.13, 12.7], [10.15, 11.63, 12.78], [9.7, 16.72, 14.03], [4.24, 12.68, 14.11], [3.66, 14.86, 14.11], [9.57, 10.13, 14.26], [10.35, 14.63, 14.35], [7.39, 10.45, 14.35], [5.21, 10.77, 14.43], [8.16, 14.4, 14.58], [7.59, 16.58, 14.59], [10.99, 12.55, 14.67], [4.63, 9.27, 15.92], [8.04, 11.77, 16.0], [5.08, 13.31, 16.0], [6.88, 9.18, 16.08], [4.24, 15.4, 16.16], [10.15, 11.22, 16.16], [6.36, 15.82, 16.24], [10.85, 15.49, 16.31], [2.51, 9.41, 16.32], [7.19, 13.72, 16.4], [2.25, 12.45, 17.65], [7.19, 10.59, 17.73], [4.94, 10.41, 17.73], [8.42, 14.77, 17.88], [10.35, 8.36, 17.97], [4.43, 12.54, 17.97], [9.32, 10.31, 18.05], [3.93, 14.68, 18.2], [10.54, 14.49, 18.21], [6.62, 12.63, 18.29], [10.54, 11.37, 19.54], [6.34, 15.67, 19.59], [6.88, 9.58, 19.63], [2.5, 9.26, 19.7], [4.62, 9.69, 19.77], [7.59, 13.85, 19.76], [10.85, 15.9, 19.85], [3.79, 11.8, 19.96], [9.69, 13.32, 19.93], [4.21, 15.8, 19.98], [6.73, 12.51, 21.29], [10.15, 8.46, 21.34], [9.52, 10.64, 21.3], [3.62, 14.32, 21.52], [7.35, 10.42, 21.64], [10.27, 14.64, 21.66], [8.12, 14.93, 21.64], [5.16, 10.21, 21.82], [4.57, 12.4, 21.95], [8.03, 8.35, 21.95], [7.55, 13.34, 23.06], [11.02, 15.99, 23.25], [2.12, 9.12, 23.18], [9.71, 13.23, 23.08], [10.07, 11.19, 23.26], [4.18, 15.37, 23.22], [3.35, 11.52, 23.44], [7.89, 11.27, 23.54], [5.49, 13.78, 23.53], [4.09, 9.51, 23.49], [2.65, 10.62, 46.88], [3.63, 7.83, 45.25], [1.83, 8.76, 44.02], [4.46, 9.69, 44.02], [2.65, 10.62, 42.78], [3.63, 7.83, 41.25], [2.65, 10.61, 39.14], [3.63, 7.83, 37.62], [1.82, 8.76, 36.44], [4.45, 9.69, 36.44], [2.65, 10.61, 35.27], [3.63, 7.83, 33.75], [2.65, 10.61, 31.64], [3.63, 7.84, 30.16], [1.83, 8.77, 28.99], [4.46, 9.69, 28.99], [2.66, 10.6, 27.79], [3.6, 7.91, 26.2], [4.29, 14.33, 46.88], [5.27, 11.55, 45.25], [3.47, 12.48, 44.02], [6.1, 13.4, 44.02], [4.29, 14.33, 42.78], [5.28, 11.54, 41.25], [4.29, 14.33, 39.14], [5.27, 11.54, 37.62], [3.47, 12.47, 36.44], [6.1, 13.4, 36.44], [4.29, 14.33, 35.27], [5.28, 11.54, 33.75], [4.29, 14.33, 31.64], [5.29, 11.55, 30.13], [3.49, 12.47, 28.95], [6.1, 13.39, 28.91], [4.3, 14.29, 27.75], [5.31, 11.36, 26.16], [7.9, 12.48, 46.88], [8.89, 9.69, 45.25], [7.08, 10.62, 44.02], [9.71, 11.54, 44.02], [7.9, 12.47, 42.78], [8.89, 9.68, 41.25], [7.9, 12.47, 39.14], [8.89, 9.69, 37.62], [7.08, 10.61, 36.44], [9.71, 11.54, 36.44], [7.9, 12.47, 35.27], [8.89, 9.68, 33.75], [7.9, 12.47, 31.64], [8.89, 9.69, 30.14], [7.1, 10.62, 28.96], [9.71, 11.54, 28.95], [7.92, 12.44, 27.74], [8.95, 9.61, 26.19], [2.98, 1.33, 46.88], [6.92, 15.26, 45.25], [5.11, 16.19, 44.02], [4.79, 0.4, 44.02], [2.97, 1.33, 42.78], [6.92, 15.26, 41.25], [2.98, 1.33, 39.14], [6.92, 15.26, 37.62], [5.11, 16.19, 36.44], [4.78, 0.4, 36.44], [2.97, 1.32, 35.27], [6.92, 15.26, 33.75], [2.98, 1.33, 31.64], [6.91, 15.25, 30.1], [5.11, 16.18, 28.9], [4.78, 0.39, 28.94], [2.98, 1.32, 27.77], [6.97, 15.24, 26.14], [9.54, 16.19, 46.88], [10.53, 13.4, 45.25], [8.73, 14.33, 44.02], [11.35, 15.26, 44.02], [9.54, 16.19, 42.78], [10.53, 13.4, 41.25], [9.54, 16.19, 39.14], [10.53, 13.4, 37.62], [8.72, 14.33, 36.44], [11.35, 15.26, 36.44], [9.54, 16.19, 35.27], [10.53, 13.4, 33.75], [9.54, 16.19, 31.64], [10.53, 13.4, 30.1], [8.72, 14.32, 28.94], [11.36, 15.26, 28.92], [9.54, 16.16, 27.77], [10.58, 13.37, 26.2], [4.62, 5.05, 46.88], [5.6, 2.26, 45.25], [3.8, 3.19, 44.02], [6.43, 4.11, 44.02], [4.62, 5.04, 42.78], [5.6, 2.25, 41.25], [4.62, 5.04, 39.14], [5.6, 2.26, 37.62], [3.79, 3.18, 36.44], [6.42, 4.11, 36.44], [4.62, 5.04, 35.27], [5.6, 2.25, 33.75], [4.62, 5.04, 31.64], [5.6, 2.26, 30.09], [3.79, 3.19, 28.93], [6.42, 4.12, 28.92], [4.59, 5.09, 27.78], [5.57, 2.2, 26.22], [8.23, 3.19, 46.88], [0.35, 0.4, 45.25], [7.41, 1.33, 44.02], [1.17, 2.26, 44.02], [8.23, 3.18, 42.78], [0.35, 0.39, 41.25], [8.23, 3.18, 39.14], [0.35, 0.4, 37.62], [7.41, 1.32, 36.44], [1.17, 2.25, 36.44], [8.23, 3.18, 35.27], [0.35, 0.39, 33.75], [8.23, 3.18, 31.64], [0.35, 0.39, 30.09], [7.41, 1.33, 28.91], [1.16, 2.26, 28.92], [8.23, 3.22, 27.77], [0.36, 0.46, 26.08], [6.26, 8.76, 46.88], [7.24, 5.97, 45.25], [5.44, 6.9, 44.02], [8.07, 7.83, 44.02], [6.26, 8.76, 42.78], [7.25, 5.97, 41.25], [6.26, 8.76, 39.14], [7.24, 5.97, 37.62], [5.44, 6.9, 36.44], [8.07, 7.83, 36.44], [6.26, 8.76, 35.27], [7.25, 5.97, 33.75], [6.26, 8.76, 31.64], [7.23, 5.98, 30.13], [5.42, 6.91, 28.98], [8.06, 7.84, 28.98], [6.25, 8.77, 27.81], [7.14, 6.1, 26.21], [9.87, 6.9, 46.88], [1.99, 4.12, 45.25], [9.05, 5.04, 44.02], [2.82, 5.97, 44.02], [9.87, 6.9, 42.78], [1.99, 4.11, 41.25], [9.87, 6.9, 39.14], [1.99, 4.11, 37.62], [9.05, 5.04, 36.44], [2.81, 5.97, 36.44], [9.87, 6.9, 35.27], [1.99, 4.11, 33.75], [9.87, 6.9, 31.64], [1.99, 4.12, 30.11], [9.03, 5.05, 28.96], [2.81, 5.99, 28.98], [9.87, 6.93, 27.8], [1.94, 4.31, 26.24]], "largest_force_eV_per_A": 0.013}, "notes_on_the_results": {"known_limit": "Where our DFT code holds a lanthanide's 4f shell in the core, it uses pslibrary's PAW files with an added f projector. That projector was set by agreement with VASP, so a repeat in VASP isn't wholly independent. "}, "run_times": ["structure search with the learned potential PET-MAD and D3 (362 atoms): 587 s on 16 vCPUs (AMD EPYC).", "r²SCAN+rVV10 potentials and edges of a bulk crystal in our DFT code (40 atoms): 13 s on 16 vCPUs (AMD EPYC).", "HSE06 band edges of a bulk crystal in our DFT code (40 atoms): 102 s on 60 vCPUs (AMD EPYC).", "r²SCAN+rVV10 potentials and edges of a bulk crystal in our DFT code (6 atoms): 9 s on 16 vCPUs (AMD EPYC).", "HSE06 band edges of a bulk crystal in our DFT code (6 atoms): 27 s on 16 vCPUs (AMD EPYC).", "r²SCAN+rVV10 relaxation of a slab in our DFT code, 4 runs (362 atoms): 1,655 to 4,507 s each on 60 vCPUs (AMD EPYC, Intel Xeon).", "r²SCAN+rVV10 single point of a slab in our DFT code, 2 runs (362 atoms): 1,433 to 2,667 s each on 60 vCPUs (AMD EPYC, Intel Xeon).", "r²SCAN+rVV10 relaxation of a slab in our DFT code, 2 runs (200 atoms): 1,780 to 2,223 s each on 16 vCPUs (AMD EPYC).", "r²SCAN+rVV10 single point of a slab in our DFT code, 2 runs (200 atoms): 951 to 1,940 s each on 16 vCPUs (AMD EPYC, Intel Xeon).", "r²SCAN+rVV10 relaxation of a slab in our DFT code (162 atoms): 288 s on 16 vCPUs (AMD EPYC).", "r²SCAN+rVV10 single point of a slab in our DFT code (162 atoms): 270 s on 16 vCPUs (AMD EPYC)."]}